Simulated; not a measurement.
{"formula": "Ba4LaPt3O12", "space_group": "C2/m", "property": "plasma frequency and Fermi velocity", "method": {"name": "r²SCAN", "program": "The DFT code and BoltzTraP2 26.3.1", "known_error": "In our tests on 28 metals, its plasma frequencies missed the measured ones by 13% in the median and were mostly too high, most of all in the magnets Fe and FeSn, at 1.7 and 2.6 times the measured."}, "notes": ["BoltzTraP2 interpolated the bands from 3958 irreducible k-points. The sums over the Fermi surface are at 300 K, without spin–orbit coupling. The plasma frequency is Drude's, unscreened. All electrons are taken to have one mean free path λ, which isn't calculated. Correlations that make electrons heavier are left out.", "These are the figures of the magnetic order that is given, and can change much with that order.", "The remaining notes are on the crystal's structure and ground state.", "Without a U, r²SCAN can turn an insulating oxide or halide with moments into a metal.", "r²SCAN can give a metal moments that are too large, or that the real one lacks, and can choose the wrong order."], "caution": "The crystal's structure or ground state is in some doubt; see the notes after the results.", "values": {"plasma_frequency_eV": 0.75, "rms_fermi_velocity_1e5_m_per_s": 0.96, "resistivity_times_mean_free_path_1e-16_ohm_m2": 93.4, "lowest_plasma_frequency_eV": 0.49, "highest_plasma_frequency_eV": 1.04, "resistivity_times_mean_free_path_along_best_axis_1e-16_ohm_m2": 51.6, "resistivity_times_mean_free_path_along_worst_axis_1e-16_ohm_m2": 193, "spin_polarisation_of_current_percent": -89}, "structure": {"cell": {"a": 10.289, "b": 5.899, "c": 11.333, "beta": 113.87}, "sites": [["Ba", "4i", 0.1325, 0, 0.3771], ["Ba", "4i", 0.2673, 0, 0.8532], ["La", "2a", 0, 0, 0], ["Pt", "2d", 0, 0.5, 0.5], ["Pt", "4i", 0.4392, 0, 0.2399], ["O", "4i", 0.2497, 0, 0.0961], ["O", "4i", 0.3737, 0, 0.598], ["O", "8j", 0.0026, 0.2626, 0.1536], ["O", "8j", 0.1094, 0.2786, 0.6439]], "relaxed_in": "r²SCAN", "starting_structure": "a guess, made by putting other elements into another crystal's structure, and relaxing or resizing it with learned potentials"}, "ground_state": {"method": "r²SCAN", "program": "dft", "energy_above_hull_meV_per_atom": 6, "magnetic_order": "ferromagnetic", "kind_of_order_is_decided_in_this_method": false}, "notes_on_the_results": {"notes": ["The plasma frequency is 1.04 eV at 5° from the normal to the ab plane, 0.59 at 5° from a and 0.49 along b, with a root mean square of 0.75.", "The resistivity times λ is 51.6 × 10⁻¹⁶ Ω m² at 3° from the normal to the ab plane, 132 at 3° from a and 193 along b, with a harmonic mean of 93.4.", "The mean plasma frequency is 0.18 eV for the majority spin and 0.73 eV for the minority spin, which add in squares. In these sums the two spins have 0.05 and 0.32 states per eV and atom, with root-mean-square velocities of 0.64 and 1.00 × 10⁵ m/s. With one relaxation time, the current's spin polarisation is 89%, in favour of the minority spin.", "The remaining notes are on the crystal's structure and ground state.", "The magnetic order is undecided, since a rougher run with opposed spins, which are slight within the atomic spheres, ended near or below parallel spins and wasn't followed up.", "The ground state's Fermi level lies about 0.2 eV below a gap of about 2.3 eV, with 1 hole between them for every 20 atoms. A functional without exact exchange, or a high symmetry, can spread out a carrier that the real crystal traps."]}, "run_times": {"this_property": ["r²SCAN single point with band energies, 17 runs (20 atoms, 300 k-points, spin-polarised): from 59 s (bands at 204 k-points) to 3.4 min (bands at 565 k-points) on 16 vCPUs, summing to 33 min.", "BoltzTraP2, band interpolation and Boltzmann transport, 4 runs (20 atoms): from 4 s (11 bands, 69 irreducible k-points) to 12 s (12 bands, 1,398 irreducible k-points) on 4 vCPUs (AMD EPYC), summing to 27 s.", "BoltzTraP2, band interpolation and Boltzmann transport (20 atoms, 12 bands, 3,958 irreducible k-points): 37 s on 32 vCPUs (AMD EPYC).", "Together these used 9.1 vCPU-hours."]}}